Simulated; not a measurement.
{"formula": "Fr6PoO6", "space_group": "R-3", "property": "orbital make-up of the electronic states", "method": {"name": "r²SCAN+rVV10, with Löwdin's projections of the states", "program": "our DFT code", "known_error": "In our tests on 61 crystals, our DFT code and VASP agreed within 0.05 eV on a centre and 1 point on a share nine times in ten, but another choice of orbitals often changes a share by 10 to 60% of itself, and typically moves a centre by 0.1 eV, or by 0.3 for an early metal's d and 0.7 for a metal's p."}, "notes": ["Our DFT code projects the states on free atoms' orbitals, made orthogonal by Löwdin's method, and our own script averages over energy, so counts and shares are approximate.", "A shell's centre is the mean energy of the middle 80% of its filled states, over all its element's atoms, and its marks are the means around their 10% and 90% points. Its count includes its share of the bonds, so a formally empty shell has one too.", "What a shell has below the lowest energy that is counted, as in the 2s bands of N, O and F, is left out, so its count can be short.", "Energies are from the valence-band top, and states are counted down to −12 eV. A shell may have gaps between its marks, so its centre is a mean and needn't be a level. Weight in a distant band can pull a mark far out, and the centre too.", "The shares of the highest filled and the lowest empty state are means over any states that are degenerate with them. Those within 0.3 eV can differ, since a flatter band nearby can outweigh that state.", "These states are calculated without spin–orbit coupling, which would split Po 6p.", "The remaining notes are on the crystal's structure and ground state.", "Nearly all the compounds of Fr and Po from which the hull is built are copies of like elements' compounds, so a missing competing phase is likelier than usual."], "caution": "Some of these results are doubtful; see the notes after them.", "values": {"filled_shells": {"Po 6p": {"electrons_per_atom": 1.4, "centre_eV": -3.61, "lower_mark_eV": -3.9, "upper_mark_eV": -3.5}, "O 2p": {"electrons_per_atom": 5.2, "centre_eV": -1.01, "lower_mark_eV": -4.2, "upper_mark_eV": -0.1}}, "shares_within_0.3_eV_of_the_valence_band_top_percent": {"O 2p": 94, "the rest": 6}, "shares_within_0.3_eV_of_the_conduction_band_bottom_percent": {"O 2p": 36, "the rest": 64}, "shares_of_the_highest_filled_state_percent": {"O 2p": 95, "the rest": 5}, "shares_of_the_lowest_empty_state_percent": {"O 2p": 29, "the rest": 71}}, "structure": {"cell": {"a": 10.752, "c": 9.966}, "sites": [["Fr", "18f", 0.046, 0.2424, 0.6677], ["Po", "3a", 0, 0, 0], ["O", "18f", 0.0242, 0.1696, 0.1209]], "relaxed_in": "r²SCAN+rVV10", "starting_structure": "a guess, made by putting other elements into another crystal's structure, with its cell estimated from like compounds, by learned potentials and a fit to DFT's volumes"}, "ground_state": {"method": "r²SCAN+rVV10", "program": "our DFT code", "energy_above_hull_meV_per_atom": 0, "magnetic_order": "none"}, "notes_on_the_results": {"notes": ["The rest of the states lies in shells that aren't named, such as most elements' outer s, or in no orbital, as between the atoms. At the conduction-band bottom it is so large that the named shells are a poor description. Most metals' empty p shells aren't projected on, so their neighbours' counts and shares take in part of that weight.", "The remaining notes are on the crystal's structure and ground state.", "Spin–orbit coupling narrows the gap in r²SCAN+rVV10 little, if at all. In our tests on such compounds of Pb, Bi or Po, that gap was typically 20 to 30% narrower than HSE06's, which may itself be too wide."]}, "run_times": {"this_property": ["Our DFT code, r²SCAN+rVV10 single point with density of states (13 atoms, 4×4×4 k-mesh, 8×8×8 k-mesh for the density of states): 18 s on 16 vCPUs (AMD EPYC)."]}}